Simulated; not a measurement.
{"series": "Thermal ALD on Ru(10-15) with HCOOH", "what_changes": "the metal's precursor", "about": "These values are gathered from the members' own records, and the series may have further members that aren't given here. A pair of members is compared in the methods that have both. The methods disagree on it if two put it in opposite orders, each by more than any stated margin, and it's otherwise too close to tell if one is within that margin. Signs are counted likewise. A percentage is null where the mean size is within the margin. Agreement between methods doesn't show that they're right.", "quantities": [{"quantity": "the lowest temperature at which the film grows, limited or not, in K", "methods_and_checks": ["Our own mean-field simulations of thermal ALD on one face of the film, every 25 °C from 50 to 650 °C, with rate constants from plane-wave DFT: rev-vdW-DF2's structures and vibrations, and each functional's single points. The model has only the film's own surface and buries free carbon only where a quantity says so, so it can miss the decomposition that ends a real window. It assumes that by-products never return, so that an uphill cycle can run, that a dose of Si or B limits itself, and that just one layer of a compound film can react in a cycle, and mixes freely. It also assumes that H and a co-reactant's own species don't crowd the precursor's, though in DFT's layers they do. Many windows rest on that, so a note gives rev-vdW-DF2's value with shared crowding where it differs. Each cycle has its own list of steps, whose choice can change a carbon-bearing precursor's growth hundreds of times, and decide whether there is any. A full layer can jam, since a step's products need their whole size in it, which can give a false lack of growth. Growth counts as the film's where it's near its composition, the precursor doesn't go on depositing with its residues, and no one foreign solid stays favoured, with over one atom a nm² of its foreign elements on the face, through all the doses (in unlimited growth, the precursor's) of the last cycle, or of most of the last ones where they swing. One usually is after some dose, so a real film may be impure. Growth doesn't count as self-limited where a longer dose of the precursor, or of a co-reactant with Al or Zn, was found to raise the deposit steeply, to several layers. All four functionals put every checked deposition from a halide, a carbonyl or RuO4 too far uphill, by about half of its enthalpy's mean size, so a lack of growth, or etching, may be false even where they agree. This model missed our pass mark against published processes (70% of each outcome right, and temperatures within 50 K, better than guessing their median and 75% in order). So did an earlier version, whose cases guided its changes. It ran at its own doses, on flat faces, and is fitted to no case, but wasn't built blind to any. Growth counted, self-limited or not, at any temperature that the paper tried, unless one foreign solid stayed favoured. The figures are rev-vdW-DF2's. Its new cases are too few for a pass. Of 6 processes that grew the metal, it grew it in 3, but all of those are just old cases with one more dose. In 6 that grew an oxide or a nitride, it grew no metal, but nothing else either. For 7 precursors, its temperatures of decomposition were a mean 219 K from the published ones (42% of the absolute temperature; +162 K with its sign), or 120 K (23%; +40 K) if their carbon can become graphite, against 85 K for guessing their median. Many of the published ones are only upper bounds, and one is disputed. On the old cases, which are no test of the changes, it grew the metal in 19 of the 24 that did (RPBE in 4, and rev-vdW-DF2 in 2 if every adsorbate crowds every other), and wrongly in 3 of the 11 that didn't. It was off by 78 K (16%; +58 K) in 18 lowest reported temperatures of growth, against 47 K for guessing, and by 267 K (50%; +255 K) in 8 of decomposition, or 126 K (24%; +37 K) with graphite, against 86 K. Temperatures outside 50 to 650 °C count as those ends, and without graphite 9 of the 15 precursors didn't decompose below 650 °C. Most of the processes that grew the metal burn the ligands of Ru, Rh or Ir, and none confirms the model's growth from a chloride, or of a silicide or an aluminide. The model also missed our pass mark on published processes for Co, Cu, Ni, Pt, W and four nitrides, with no silicide or aluminide among them. They were listed beforehand, but the model was then changed after runs on closely related cycles, and a few weren't calculated. In rev-vdW-DF2 it grew the metal in 13 of 15 that did (7 if every adsorbate crowds every other, and 4 in RPBE), though two of those were only a Cu precursor's own decomposition. The count stayed at 13 until more of nitrogen's steps were added, which made it 14, but that came after these results had been seen, so the gain is no test. It grew the metal in just 2 of 12 more that had been set aside as poorer tests. It grew a conducting nitride in 2 of 10 that did, and only from 450 °C. Of 28 that gave an oxide, another nitride or nothing, it wrongly grew the conductor in 11 (4 with that crowding), and nothing in 14. With O₂ or O₃ as the only co-reactant, all 12 processes of Co, Cu, Ni and W really gave oxides, but it gave the metal in 7. It was off by a mean 122 K (23% of the absolute temperature; +89 K with its sign) in 11 lowest reported temperatures of growth, most of all on the nitrides, against 79 K for guessing their median. In 11 temperatures of decomposition, many only bounds and none on Cu or Ni, it was off by 264 K (51%; +264 K), or 135 K (26%; +84 K) with graphite, against 66 K. Those figures count as 650 °C the 2 that didn't grow below that, and the 7 that didn't decompose (1 with graphite)."], "members": [{"member": "Ru(C2H5)Cp(CO)2", "note": "With shared crowding, 673 K. At 325 °C rev-vdW-DF2 favours solid C after Ru(C2H5)Cp(CO)2, by 0.59 eV an atom. The model keeps such atoms on top, for another dose to remove, so a real film may be less pure, or that solid. In the model all sites are alike, and each fragment and top has the best place that was found, so on this face every site can act as the step's edge, and the terraces have no paths of their own. As the precursor lands, a ligand already lets go of much of its hold on the metal, so its binding includes that, and its first barriers aren't those of the whole molecule. Whether a search finds such a form is partly chance, and can make similar precursors' binding differ by over 2 eV. The precursor's carbon has no sink in the model's main runs, so any that stays shuts the face, and limits the growth by assumption. A lack of deposition by the precursor alone, or a window's upper end, is therefore no sign that it's stable. In the other limit, if its carbon can also become graphite with no barrier, which may be too easy, the precursor alone first goes on depositing at 300 °C in rev-vdW-DF2. Such swings need the model's uniform layer, and may not be real.", "rev-vdW-DF2": 523.0, "r²SCAN+rVV10": 573.0, "optB88-vdW": 498.0, "RPBE": 448.0}, {"member": "Ru(C6H6)(chd)", "note": "With shared crowding, 623 K. How much of it would form wasn't calculated. At 300 °C rev-vdW-DF2 favours solid C after Ru(C6H6)(chd), by 0.41 eV an atom. The model keeps such atoms on top, for another dose to remove, so a real film may be less pure, or that solid. That run has only the shared steps, and may crowd the precursor's own O, N or Si differently, so either result may be false. In the model all sites are alike, and each fragment and top has the best place that was found, so on this face every site can act as the step's edge, and the terraces have no paths of their own. As the precursor lands, a ligand already lets go of much of its hold on the metal, so its binding includes that, and its first barriers aren't those of the whole molecule. Whether a search finds such a form is partly chance, and can make similar precursors' binding differ by over 2 eV. The precursor's carbon has no sink in the model's main runs, so any that stays shuts the face, and limits the growth by assumption. A lack of deposition by the precursor alone, or a window's upper end, is therefore no sign that it's stable. In the other limit, if its carbon can also become graphite with no barrier, which may be too easy, the precursor alone first goes on depositing at 300 °C in rev-vdW-DF2. Growth counts as self-limited at 475 to 650 °C in rev-vdW-DF2; 500 to 650 °C in r²SCAN+rVV10; 425 to 650 °C in optB88-vdW; 650 °C in RPBE, though it's unlimited at a lower temperature. Only thresholds tell the two apart, so it may still rise in step with the dose. At 275 °C in rev-vdW-DF2; 275 °C in optB88-vdW the cycles don't settle, but swing, and their mean is given. Such swings need the model's uniform layer, and may not be real.", "rev-vdW-DF2": 573.0, "r²SCAN+rVV10": 598.0}, {"member": "Ru(CH2CHCHCH2)(PhEt)", "note": "With shared crowding, 823 K. The cycles already deposit from 698 K in rev-vdW-DF2 (solid C), and only the favouring of that solid keeps this from counting. How much of it would form wasn't calculated. In the model all sites are alike, and each fragment and top has the best place that was found, so on this face every site can act as the step's edge, and the terraces have no paths of their own. As the precursor lands, a ligand already lets go of much of its hold on the metal, so its binding includes that, and its first barriers aren't those of the whole molecule. Whether a search finds such a form is partly chance, and can make similar precursors' binding differ by over 2 eV. The precursor's carbon has no sink in the model's main runs, so any that stays shuts the face, and limits the growth by assumption. A lack of deposition by the precursor alone, or a window's upper end, is therefore no sign that it's stable. In the other limit, if its carbon can also become graphite with no barrier, which may be too easy, the precursor alone first goes on depositing at 625 °C in rev-vdW-DF2. A functional was run so long at one temperature at most, so growth may start late at others too. At 450 °C in rev-vdW-DF2; 400 °C in optB88-vdW the cycles don't settle, but swing, and their mean is given. Such swings need the model's uniform layer, and may not be real.", "rev-vdW-DF2": 723.0, "r²SCAN+rVV10": 598.0, "optB88-vdW": 473.0, "RPBE": 498.0}, {"member": "Ru(EtCp)(dmpd)", "note": "With shared crowding, 923 K. At 375 °C rev-vdW-DF2 favours solid C after Ru(EtCp)(dmpd), by 0.49 eV an atom. The model keeps such atoms on top, for another dose to remove, so a real film may be less pure, or that solid. In the model all sites are alike, and each fragment and top has the best place that was found, so on this face every site can act as the step's edge, and the terraces have no paths of their own. As the precursor lands, a ligand already lets go of much of its hold on the metal, so its binding includes that, and its first barriers aren't those of the whole molecule. Whether a search finds such a form is partly chance, and can make similar precursors' binding differ by over 2 eV. The precursor's carbon has no sink in the model's main runs, so any that stays shuts the face, and limits the growth by assumption. A lack of deposition by the precursor alone, or a window's upper end, is therefore no sign that it's stable. In the other limit, if its carbon can also become graphite with no barrier, which may be too easy, the precursor alone first goes on depositing at 275 °C in rev-vdW-DF2. A functional was run so long at one temperature at most, so growth may start late at others too.", "rev-vdW-DF2": 623.0, "r²SCAN+rVV10": 648.0, "optB88-vdW": 648.0, "RPBE": 648.0}, {"member": "Ru(EtCp)2", "note": "With shared crowding, none. At 400 °C rev-vdW-DF2 favours solid C after Ru(EtCp)2, by 0.18 eV an atom. The model keeps such atoms on top, for another dose to remove, so a real film may be less pure, or that solid. In the model all sites are alike, and each fragment and top has the best place that was found, so on this face every site can act as the step's edge, and the terraces have no paths of their own. As the precursor lands, a ligand already lets go of much of its hold on the metal, so its binding includes that, and its first barriers aren't those of the whole molecule. Whether a search finds such a form is partly chance, and can make similar precursors' binding differ by over 2 eV. The precursor's carbon has no sink in the model's main runs, so any that stays shuts the face, and limits the growth by assumption. A lack of deposition by the precursor alone, or a window's upper end, is therefore no sign that it's stable. In the other limit, if its carbon can also become graphite with no barrier, which may be too easy, the precursor alone first goes on depositing at 300 °C in rev-vdW-DF2. A functional was run so long at one temperature at most, so growth may start late at others too. At 375 °C in rev-vdW-DF2 the cycles don't settle, but swing, and their mean is given. Such swings need the model's uniform layer, and may not be real.", "rev-vdW-DF2": 648.0, "r²SCAN+rVV10": 698.0, "optB88-vdW": 673.0, "RPBE": 623.0}, {"member": "Ru(Me-amd)2(CO)2", "note": "Perhaps lower in optB88-vdW. At 300 °C rev-vdW-DF2 favours solid C after Ru(Me-amd)2(CO)2, by 0.37 eV an atom. The model keeps such atoms on top, for another dose to remove, so a real film may be less pure, or that solid. In the model all sites are alike, and each fragment and top has the best place that was found, so on this face every site can act as the step's edge, and the terraces have no paths of their own. As the precursor lands, a ligand already lets go of much of its hold on the metal, so its binding includes that, and its first barriers aren't those of the whole molecule. Whether a search finds such a form is partly chance, and can make similar precursors' binding differ by over 2 eV. The precursor's carbon has no sink in the model's main runs, so any that stays shuts the face, and limits the growth by assumption. A lack of deposition by the precursor alone, or a window's upper end, is therefore no sign that it's stable. In the other limit, if its carbon can also become graphite with no barrier, which may be too easy, the precursor alone first goes on depositing at 125 °C in rev-vdW-DF2. Only thresholds tell the two apart, so it may still rise in step with the dose. At 125 °C in optB88-vdW the cycles don't settle, but swing, and their mean is given. Such swings need the model's uniform layer, and may not be real.", "rev-vdW-DF2": 373.0, "r²SCAN+rVV10": 523.0, "RPBE": 373.0}, {"member": "Ru(PhEt)(chd)", "note": "Perhaps lower in optB88-vdW. With shared crowding, 373 K. The cycles already deposit from 348 K in r²SCAN+rVV10 (solid C), and only the favouring of that solid keeps this from counting. How much of it would form wasn't calculated. In the model all sites are alike, and each fragment and top has the best place that was found, so on this face every site can act as the step's edge, and the terraces have no paths of their own. As the precursor lands, a ligand already lets go of much of its hold on the metal, so its binding includes that, and its first barriers aren't those of the whole molecule. Whether a search finds such a form is partly chance, and can make similar precursors' binding differ by over 2 eV. The precursor's carbon has no sink in the model's main runs, so any that stays shuts the face, and limits the growth by assumption. A lack of deposition by the precursor alone, or a window's upper end, is therefore no sign that it's stable. In the other limit, if its carbon can also become graphite with no barrier, which may be too easy, the precursor alone first goes on depositing at 275 °C in rev-vdW-DF2. Only thresholds tell the two apart, so it may still rise in step with the dose. Such swings need the model's uniform layer, and may not be real.", "rev-vdW-DF2": 348.0, "r²SCAN+rVV10": 373.0}, {"member": "Ru(acac)2(CO)2", "note": "At 325 °C rev-vdW-DF2 favours solid C after Ru(acac)2(CO)2, by 0.53 eV an atom. The model keeps such atoms on top, for another dose to remove, so a real film may be less pure, or that solid. In the model all sites are alike, and each fragment and top has the best place that was found, so on this face every site can act as the step's edge, and the terraces have no paths of their own. The precursor's carbon has no sink in the model's main runs, so any that stays shuts the face, and limits the growth by assumption. A lack of deposition by the precursor alone, or a window's upper end, is therefore no sign that it's stable.", "rev-vdW-DF2": 498.0, "r²SCAN+rVV10": 498.0, "optB88-vdW": 498.0, "RPBE": 448.0}, {"member": "Ru(acac)3", "note": "At 325 °C rev-vdW-DF2 favours solid C after Ru(acac)3, by 0.54 eV an atom. The model keeps such atoms on top, for another dose to remove, so a real film may be less pure, or that solid. In the model all sites are alike, and each fragment and top has the best place that was found, so on this face every site can act as the step's edge, and the terraces have no paths of their own. As the precursor lands, a ligand already lets go of much of its hold on the metal, so its binding includes that, and its first barriers aren't those of the whole molecule. Whether a search finds such a form is partly chance, and can make similar precursors' binding differ by over 2 eV. The precursor's carbon has no sink in the model's main runs, so any that stays shuts the face, and limits the growth by assumption. A lack of deposition by the precursor alone, or a window's upper end, is therefore no sign that it's stable.", "rev-vdW-DF2": 523.0, "r²SCAN+rVV10": 498.0, "optB88-vdW": 498.0, "RPBE": 448.0}, {"member": "Ru(chd)(CO)3", "note": "Perhaps lower in optB88-vdW and RPBE. With shared crowding, 473 K. How much of it would form wasn't calculated. In the model all sites are alike, and each fragment and top has the best place that was found, so on this face every site can act as the step's edge, and the terraces have no paths of their own. As the precursor lands, a ligand already lets go of much of its hold on the metal, so its binding includes that, and its first barriers aren't those of the whole molecule. Whether a search finds such a form is partly chance, and can make similar precursors' binding differ by over 2 eV. The precursor's carbon has no sink in the model's main runs, so any that stays shuts the face, and limits the growth by assumption. A lack of deposition by the precursor alone, or a window's upper end, is therefore no sign that it's stable. In the other limit, if its carbon can also become graphite with no barrier, which may be too easy, the precursor alone first goes on depositing at 50 °C in rev-vdW-DF2.", "rev-vdW-DF2": 448.0, "r²SCAN+rVV10": 523.0}, {"member": "Ru(cymene)(chd)", "note": "None up to 923 K in r²SCAN+rVV10. With shared crowding, none. The cycles already deposit from 723 K in rev-vdW-DF2 (solid C) and 723 K in r²SCAN+rVV10 (solid C), and only the favouring of that solid keeps this from counting. How much of it would form wasn't calculated. In the model all sites are alike, and each fragment and top has the best place that was found, so on this face every site can act as the step's edge, and the terraces have no paths of their own. As the precursor lands, a ligand already lets go of much of its hold on the metal, so its binding includes that, and its first barriers aren't those of the whole molecule. Whether a search finds such a form is partly chance, and can make similar precursors' binding differ by over 2 eV. The precursor's carbon has no sink in the model's main runs, so any that stays shuts the face, and limits the growth by assumption. A lack of deposition by the precursor alone, or a window's upper end, is therefore no sign that it's stable. Growth counts as self-limited at 650 °C in rev-vdW-DF2, though it's unlimited at a lower temperature. Only thresholds tell the two apart, so it may still rise in step with the dose. ", "rev-vdW-DF2": 923.0, "optB88-vdW": 448.0}, {"member": "Ru(dmbd)(CO)3", "note": "With shared crowding, 748 K. At 300 °C, in most or all of the last cycles, rev-vdW-DF2 favours solid C after Ru(dmbd)(CO)3, by 0.21 eV an atom. The model keeps such atoms on top, for another dose to remove, so a real film may be less pure, or that solid. In the model all sites are alike, and each fragment and top has the best place that was found, so on this face every site can act as the step's edge, and the terraces have no paths of their own. As the precursor lands, a ligand already lets go of much of its hold on the metal, so its binding includes that, and its first barriers aren't those of the whole molecule. Whether a search finds such a form is partly chance, and can make similar precursors' binding differ by over 2 eV. The precursor's carbon has no sink in the model's main runs, so any that stays shuts the face, and limits the growth by assumption. A lack of deposition by the precursor alone, or a window's upper end, is therefore no sign that it's stable. At 300 to 375 °C in rev-vdW-DF2 the cycles don't settle, but swing, and their mean is given. Such swings need the model's uniform layer, and may not be real.", "rev-vdW-DF2": 498.0, "optB88-vdW": 473.0, "RPBE": 648.0}, {"member": "Ru(dmpd)2", "note": "With shared crowding, 648 K. At 325 °C rev-vdW-DF2 favours solid C after Ru(dmpd)2, by 0.57 eV an atom. The model keeps such atoms on top, for another dose to remove, so a real film may be less pure, or that solid. In the model all sites are alike, and each fragment and top has the best place that was found, so on this face every site can act as the step's edge, and the terraces have no paths of their own. As the precursor lands, a ligand already lets go of much of its hold on the metal, so its binding includes that, and its first barriers aren't those of the whole molecule. Whether a search finds such a form is partly chance, and can make similar precursors' binding differ by over 2 eV. The precursor's carbon has no sink in the model's main runs, so any that stays shuts the face, and limits the growth by assumption. A lack of deposition by the precursor alone, or a window's upper end, is therefore no sign that it's stable. A functional was run so long at one temperature at most, so growth may start late at others too.", "rev-vdW-DF2": 498.0, "optB88-vdW": 473.0, "RPBE": 673.0}, {"member": "Ru(tmm)(CO)3", "note": "With shared crowding, none. The cycles already deposit from 673 K in r²SCAN+rVV10 (solid C) and 673 K in RPBE (solid C), and only the favouring of that solid keeps this from counting. How much of it would form wasn't calculated. The model keeps such atoms on top, for another dose to remove, so a real film may be less pure, or that solid. In the model all sites are alike, and each fragment and top has the best place that was found, so on this face every site can act as the step's edge, and the terraces have no paths of their own. As the precursor lands, a ligand already lets go of much of its hold on the metal, so its binding includes that, and its first barriers aren't those of the whole molecule. Whether a search finds such a form is partly chance, and can make similar precursors' binding differ by over 2 eV. The precursor's carbon has no sink in the model's main runs, so any that stays shuts the face, and limits the growth by assumption. A lack of deposition by the precursor alone, or a window's upper end, is therefore no sign that it's stable. In the other limit, if its carbon can also become graphite with no barrier, which may be too easy, the precursor alone first goes on depositing at 125 °C in rev-vdW-DF2. At 450 °C in r²SCAN+rVV10; 300 to 400 °C in optB88-vdW; 400 °C in RPBE the cycles don't settle, but swing, and their mean is given. Such swings need the model's uniform layer, and may not be real.", "rev-vdW-DF2": 498.0, "r²SCAN+rVV10": 723.0, "optB88-vdW": 473.0, "RPBE": 698.0}, {"member": "RuCp2", "note": "With shared crowding, 598 K. At 325 °C rev-vdW-DF2 favours solid C after RuCp2, by 0.59 eV an atom. The model keeps such atoms on top, for another dose to remove, so a real film may be less pure, or that solid. In the model all sites are alike, and each fragment and top has the best place that was found, so on this face every site can act as the step's edge, and the terraces have no paths of their own. As the precursor lands, a ligand already lets go of much of its hold on the metal, so its binding includes that, and its first barriers aren't those of the whole molecule. Whether a search finds such a form is partly chance, and can make similar precursors' binding differ by over 2 eV. The precursor's carbon has no sink in the model's main runs, so any that stays shuts the face, and limits the growth by assumption. A lack of deposition by the precursor alone, or a window's upper end, is therefore no sign that it's stable. In the other limit, if its carbon can also become graphite with no barrier, which may be too easy, the precursor alone first goes on depositing at 300 °C in rev-vdW-DF2. A functional was run so long at one temperature at most, so growth may start late at others too. Such swings need the model's uniform layer, and may not be real.", "rev-vdW-DF2": 523.0, "r²SCAN+rVV10": 598.0, "optB88-vdW": 498.0, "RPBE": 648.0}, {"member": "RuO4", "note": "None up to 923 K in rev-vdW-DF2, r²SCAN+rVV10, optB88-vdW and RPBE. In the model all sites are alike, and each fragment and top has the best place that was found, so on this face every site can act as the step's edge, and the terraces have no paths of their own. RuO3 leaves as fast as its vapour pressure in the model allows at 425 to 650 °C in rev-vdW-DF2; 625 to 650 °C in r²SCAN+rVV10; 450 to 650 °C in optB88-vdW. That rate is an upper bound, and the pressure can be several powers of ten off, so any etching, onset or end of growth there is unsure. In rev-vdW-DF2 at 50 to 650 °C the cycles leave over 1.5 units of adsorbed oxide on each nm². It's crowded by its footprint, a rough rule on which the growth can depend strongly."}]}, {"quantity": "the lowest temperature at which the precursor by itself goes on depositing its metal, or a carbide, nitride, oxide or phosphide of it, in K", "methods_and_checks": ["Our own mean-field simulations of thermal ALD on one face of the film, every 25 °C from 50 to 650 °C, with rate constants from plane-wave DFT: rev-vdW-DF2's structures and vibrations, and each functional's single points. The model has only the film's own surface and buries free carbon only where a quantity says so, so it can miss the decomposition that ends a real window. It assumes that by-products never return, so that an uphill cycle can run, that a dose of Si or B limits itself, and that just one layer of a compound film can react in a cycle, and mixes freely. It also assumes that H and a co-reactant's own species don't crowd the precursor's, though in DFT's layers they do. Many windows rest on that, so a note gives rev-vdW-DF2's value with shared crowding where it differs. Each cycle has its own list of steps, whose choice can change a carbon-bearing precursor's growth hundreds of times, and decide whether there is any. A full layer can jam, since a step's products need their whole size in it, which can give a false lack of growth. Growth counts as the film's where it's near its composition, the precursor doesn't go on depositing with its residues, and no one foreign solid stays favoured, with over one atom a nm² of its foreign elements on the face, through all the doses (in unlimited growth, the precursor's) of the last cycle, or of most of the last ones where they swing. One usually is after some dose, so a real film may be impure. Growth doesn't count as self-limited where a longer dose of the precursor, or of a co-reactant with Al or Zn, was found to raise the deposit steeply, to several layers. All four functionals put every checked deposition from a halide, a carbonyl or RuO4 too far uphill, by about half of its enthalpy's mean size, so a lack of growth, or etching, may be false even where they agree. This model missed our pass mark against published processes (70% of each outcome right, and temperatures within 50 K, better than guessing their median and 75% in order). So did an earlier version, whose cases guided its changes. It ran at its own doses, on flat faces, and is fitted to no case, but wasn't built blind to any. Growth counted, self-limited or not, at any temperature that the paper tried, unless one foreign solid stayed favoured. The figures are rev-vdW-DF2's. Its new cases are too few for a pass. Of 6 processes that grew the metal, it grew it in 3, but all of those are just old cases with one more dose. In 6 that grew an oxide or a nitride, it grew no metal, but nothing else either. For 7 precursors, its temperatures of decomposition were a mean 219 K from the published ones (42% of the absolute temperature; +162 K with its sign), or 120 K (23%; +40 K) if their carbon can become graphite, against 85 K for guessing their median. Many of the published ones are only upper bounds, and one is disputed. On the old cases, which are no test of the changes, it grew the metal in 19 of the 24 that did (RPBE in 4, and rev-vdW-DF2 in 2 if every adsorbate crowds every other), and wrongly in 3 of the 11 that didn't. It was off by 78 K (16%; +58 K) in 18 lowest reported temperatures of growth, against 47 K for guessing, and by 267 K (50%; +255 K) in 8 of decomposition, or 126 K (24%; +37 K) with graphite, against 86 K. Temperatures outside 50 to 650 °C count as those ends, and without graphite 9 of the 15 precursors didn't decompose below 650 °C. Most of the processes that grew the metal burn the ligands of Ru, Rh or Ir, and none confirms the model's growth from a chloride, or of a silicide or an aluminide. The model also missed our pass mark on published processes for Co, Cu, Ni, Pt, W and four nitrides, with no silicide or aluminide among them. They were listed beforehand, but the model was then changed after runs on closely related cycles, and a few weren't calculated. In rev-vdW-DF2 it grew the metal in 13 of 15 that did (7 if every adsorbate crowds every other, and 4 in RPBE), though two of those were only a Cu precursor's own decomposition. The count stayed at 13 until more of nitrogen's steps were added, which made it 14, but that came after these results had been seen, so the gain is no test. It grew the metal in just 2 of 12 more that had been set aside as poorer tests. It grew a conducting nitride in 2 of 10 that did, and only from 450 °C. Of 28 that gave an oxide, another nitride or nothing, it wrongly grew the conductor in 11 (4 with that crowding), and nothing in 14. With O₂ or O₃ as the only co-reactant, all 12 processes of Co, Cu, Ni and W really gave oxides, but it gave the metal in 7. It was off by a mean 122 K (23% of the absolute temperature; +89 K with its sign) in 11 lowest reported temperatures of growth, most of all on the nitrides, against 79 K for guessing their median. In 11 temperatures of decomposition, many only bounds and none on Cu or Ni, it was off by 264 K (51%; +264 K), or 135 K (26%; +84 K) with graphite, against 66 K. Those figures count as 650 °C the 2 that didn't grow below that, and the 7 that didn't decompose (1 with graphite)."], "members": [{"member": "Ru(C2H5)Cp(CO)2", "note": "No temperature can be given in rev-vdW-DF2, r²SCAN+rVV10, optB88-vdW and RPBE. In the model all sites are alike, and each fragment and top has the best place that was found, so on this face every site can act as the step's edge, and the terraces have no paths of their own. As the precursor lands, a ligand already lets go of much of its hold on the metal, so its binding includes that, and its first barriers aren't those of the whole molecule. Whether a search finds such a form is partly chance, and can make similar precursors' binding differ by over 2 eV. The precursor's carbon has no sink in the model's main runs, so any that stays shuts the face, and limits the growth by assumption. A lack of deposition by the precursor alone, or a window's upper end, is therefore no sign that it's stable. In the other limit, if its carbon can also become graphite with no barrier, which may be too easy, the precursor alone first goes on depositing at 300 °C in rev-vdW-DF2."}, {"member": "Ru(C6H6)(chd)", "note": "No temperature can be given in rev-vdW-DF2, r²SCAN+rVV10, optB88-vdW and RPBE. That run has only the shared steps, and may crowd the precursor's own O, N or Si differently, so either result may be false. In the model all sites are alike, and each fragment and top has the best place that was found, so on this face every site can act as the step's edge, and the terraces have no paths of their own. As the precursor lands, a ligand already lets go of much of its hold on the metal, so its binding includes that, and its first barriers aren't those of the whole molecule. Whether a search finds such a form is partly chance, and can make similar precursors' binding differ by over 2 eV. The precursor's carbon has no sink in the model's main runs, so any that stays shuts the face, and limits the growth by assumption. A lack of deposition by the precursor alone, or a window's upper end, is therefore no sign that it's stable. In the other limit, if its carbon can also become graphite with no barrier, which may be too easy, the precursor alone first goes on depositing at 300 °C in rev-vdW-DF2."}, {"member": "Ru(CH2CHCHCH2)(PhEt)", "note": "No temperature can be given in rev-vdW-DF2, r²SCAN+rVV10, optB88-vdW and RPBE. In the model all sites are alike, and each fragment and top has the best place that was found, so on this face every site can act as the step's edge, and the terraces have no paths of their own. As the precursor lands, a ligand already lets go of much of its hold on the metal, so its binding includes that, and its first barriers aren't those of the whole molecule. Whether a search finds such a form is partly chance, and can make similar precursors' binding differ by over 2 eV. The precursor's carbon has no sink in the model's main runs, so any that stays shuts the face, and limits the growth by assumption. A lack of deposition by the precursor alone, or a window's upper end, is therefore no sign that it's stable. In the other limit, if its carbon can also become graphite with no barrier, which may be too easy, the precursor alone first goes on depositing at 625 °C in rev-vdW-DF2."}, {"member": "Ru(EtCp)(dmpd)", "note": "No temperature can be given in rev-vdW-DF2, r²SCAN+rVV10, optB88-vdW and RPBE. In the model all sites are alike, and each fragment and top has the best place that was found, so on this face every site can act as the step's edge, and the terraces have no paths of their own. As the precursor lands, a ligand already lets go of much of its hold on the metal, so its binding includes that, and its first barriers aren't those of the whole molecule. Whether a search finds such a form is partly chance, and can make similar precursors' binding differ by over 2 eV. The precursor's carbon has no sink in the model's main runs, so any that stays shuts the face, and limits the growth by assumption. A lack of deposition by the precursor alone, or a window's upper end, is therefore no sign that it's stable. In the other limit, if its carbon can also become graphite with no barrier, which may be too easy, the precursor alone first goes on depositing at 275 °C in rev-vdW-DF2."}, {"member": "Ru(EtCp)2", "note": "No temperature can be given in rev-vdW-DF2, r²SCAN+rVV10, optB88-vdW and RPBE. In the model all sites are alike, and each fragment and top has the best place that was found, so on this face every site can act as the step's edge, and the terraces have no paths of their own. As the precursor lands, a ligand already lets go of much of its hold on the metal, so its binding includes that, and its first barriers aren't those of the whole molecule. Whether a search finds such a form is partly chance, and can make similar precursors' binding differ by over 2 eV. The precursor's carbon has no sink in the model's main runs, so any that stays shuts the face, and limits the growth by assumption. A lack of deposition by the precursor alone, or a window's upper end, is therefore no sign that it's stable. In the other limit, if its carbon can also become graphite with no barrier, which may be too easy, the precursor alone first goes on depositing at 300 °C in rev-vdW-DF2."}, {"member": "Ru(Me-amd)2(CO)2", "note": "No temperature can be given in rev-vdW-DF2, r²SCAN+rVV10 and optB88-vdW. With shared crowding, 348 K. In the model all sites are alike, and each fragment and top has the best place that was found, so on this face every site can act as the step's edge, and the terraces have no paths of their own. As the precursor lands, a ligand already lets go of much of its hold on the metal, so its binding includes that, and its first barriers aren't those of the whole molecule. Whether a search finds such a form is partly chance, and can make similar precursors' binding differ by over 2 eV. The precursor's carbon has no sink in the model's main runs, so any that stays shuts the face, and limits the growth by assumption. A lack of deposition by the precursor alone, or a window's upper end, is therefore no sign that it's stable. In the other limit, if its carbon can also become graphite with no barrier, which may be too easy, the precursor alone first goes on depositing at 125 °C in rev-vdW-DF2."}, {"member": "Ru(PhEt)(chd)", "note": "No temperature can be given in rev-vdW-DF2. In the model all sites are alike, and each fragment and top has the best place that was found, so on this face every site can act as the step's edge, and the terraces have no paths of their own. As the precursor lands, a ligand already lets go of much of its hold on the metal, so its binding includes that, and its first barriers aren't those of the whole molecule. Whether a search finds such a form is partly chance, and can make similar precursors' binding differ by over 2 eV. The precursor's carbon has no sink in the model's main runs, so any that stays shuts the face, and limits the growth by assumption. A lack of deposition by the precursor alone, or a window's upper end, is therefore no sign that it's stable. In the other limit, if its carbon can also become graphite with no barrier, which may be too easy, the precursor alone first goes on depositing at 275 °C in rev-vdW-DF2.", "optB88-vdW": 423.0, "RPBE": 473.0}, {"member": "Ru(acac)2(CO)2", "note": "No temperature can be given in rev-vdW-DF2, r²SCAN+rVV10, optB88-vdW and RPBE. In the model all sites are alike, and each fragment and top has the best place that was found, so on this face every site can act as the step's edge, and the terraces have no paths of their own. The precursor's carbon has no sink in the model's main runs, so any that stays shuts the face, and limits the growth by assumption. A lack of deposition by the precursor alone, or a window's upper end, is therefore no sign that it's stable."}, {"member": "Ru(acac)3", "note": "No temperature can be given in rev-vdW-DF2, r²SCAN+rVV10, optB88-vdW and RPBE. In the model all sites are alike, and each fragment and top has the best place that was found, so on this face every site can act as the step's edge, and the terraces have no paths of their own. As the precursor lands, a ligand already lets go of much of its hold on the metal, so its binding includes that, and its first barriers aren't those of the whole molecule. Whether a search finds such a form is partly chance, and can make similar precursors' binding differ by over 2 eV. The precursor's carbon has no sink in the model's main runs, so any that stays shuts the face, and limits the growth by assumption. A lack of deposition by the precursor alone, or a window's upper end, is therefore no sign that it's stable."}, {"member": "Ru(chd)(CO)3", "note": "Perhaps lower in rev-vdW-DF2, optB88-vdW and RPBE. In the model all sites are alike, and each fragment and top has the best place that was found, so on this face every site can act as the step's edge, and the terraces have no paths of their own. As the precursor lands, a ligand already lets go of much of its hold on the metal, so its binding includes that, and its first barriers aren't those of the whole molecule. Whether a search finds such a form is partly chance, and can make similar precursors' binding differ by over 2 eV. The precursor's carbon has no sink in the model's main runs, so any that stays shuts the face, and limits the growth by assumption. A lack of deposition by the precursor alone, or a window's upper end, is therefore no sign that it's stable. In the other limit, if its carbon can also become graphite with no barrier, which may be too easy, the precursor alone first goes on depositing at 50 °C in rev-vdW-DF2.", "r²SCAN+rVV10": 348.0}, {"member": "Ru(cymene)(chd)", "note": "No temperature can be given in rev-vdW-DF2 and r²SCAN+rVV10. With shared crowding, 423 K. In the model all sites are alike, and each fragment and top has the best place that was found, so on this face every site can act as the step's edge, and the terraces have no paths of their own. As the precursor lands, a ligand already lets go of much of its hold on the metal, so its binding includes that, and its first barriers aren't those of the whole molecule. Whether a search finds such a form is partly chance, and can make similar precursors' binding differ by over 2 eV. The precursor's carbon has no sink in the model's main runs, so any that stays shuts the face, and limits the growth by assumption. A lack of deposition by the precursor alone, or a window's upper end, is therefore no sign that it's stable.", "optB88-vdW": 448.0}, {"member": "Ru(dmbd)(CO)3", "note": "No temperature can be given in rev-vdW-DF2, r²SCAN+rVV10, optB88-vdW and RPBE. In the model all sites are alike, and each fragment and top has the best place that was found, so on this face every site can act as the step's edge, and the terraces have no paths of their own. As the precursor lands, a ligand already lets go of much of its hold on the metal, so its binding includes that, and its first barriers aren't those of the whole molecule. Whether a search finds such a form is partly chance, and can make similar precursors' binding differ by over 2 eV. The precursor's carbon has no sink in the model's main runs, so any that stays shuts the face, and limits the growth by assumption. A lack of deposition by the precursor alone, or a window's upper end, is therefore no sign that it's stable."}, {"member": "Ru(dmpd)2", "note": "No temperature can be given in rev-vdW-DF2, r²SCAN+rVV10, optB88-vdW and RPBE. In the model all sites are alike, and each fragment and top has the best place that was found, so on this face every site can act as the step's edge, and the terraces have no paths of their own. As the precursor lands, a ligand already lets go of much of its hold on the metal, so its binding includes that, and its first barriers aren't those of the whole molecule. Whether a search finds such a form is partly chance, and can make similar precursors' binding differ by over 2 eV. The precursor's carbon has no sink in the model's main runs, so any that stays shuts the face, and limits the growth by assumption. A lack of deposition by the precursor alone, or a window's upper end, is therefore no sign that it's stable."}, {"member": "Ru(tmm)(CO)3", "note": "No temperature can be given in rev-vdW-DF2, r²SCAN+rVV10, optB88-vdW and RPBE. In the model all sites are alike, and each fragment and top has the best place that was found, so on this face every site can act as the step's edge, and the terraces have no paths of their own. As the precursor lands, a ligand already lets go of much of its hold on the metal, so its binding includes that, and its first barriers aren't those of the whole molecule. Whether a search finds such a form is partly chance, and can make similar precursors' binding differ by over 2 eV. The precursor's carbon has no sink in the model's main runs, so any that stays shuts the face, and limits the growth by assumption. A lack of deposition by the precursor alone, or a window's upper end, is therefore no sign that it's stable. In the other limit, if its carbon can also become graphite with no barrier, which may be too easy, the precursor alone first goes on depositing at 125 °C in rev-vdW-DF2."}, {"member": "RuCp2", "note": "No temperature can be given in rev-vdW-DF2, r²SCAN+rVV10, optB88-vdW and RPBE. In the model all sites are alike, and each fragment and top has the best place that was found, so on this face every site can act as the step's edge, and the terraces have no paths of their own. As the precursor lands, a ligand already lets go of much of its hold on the metal, so its binding includes that, and its first barriers aren't those of the whole molecule. Whether a search finds such a form is partly chance, and can make similar precursors' binding differ by over 2 eV. The precursor's carbon has no sink in the model's main runs, so any that stays shuts the face, and limits the growth by assumption. A lack of deposition by the precursor alone, or a window's upper end, is therefore no sign that it's stable. In the other limit, if its carbon can also become graphite with no barrier, which may be too easy, the precursor alone first goes on depositing at 300 °C in rev-vdW-DF2."}, {"member": "RuO4", "note": "None up to 923 K in RPBE. In the model all sites are alike, and each fragment and top has the best place that was found, so on this face every site can act as the step's edge, and the terraces have no paths of their own. RuO3 leaves as fast as its vapour pressure in the model allows at 425 to 650 °C in rev-vdW-DF2; 625 to 650 °C in r²SCAN+rVV10; 450 to 650 °C in optB88-vdW. That rate is an upper bound, and the pressure can be several powers of ten off, so any etching, onset or end of growth there is unsure. In rev-vdW-DF2 at 50 to 650 °C the cycles leave over 1.5 units of adsorbed oxide on each nm². It's crowded by its footprint, a rough rule on which the growth can depend strongly.", "rev-vdW-DF2": 648.0, "r²SCAN+rVV10": 698.0, "optB88-vdW": 648.0}]}, {"quantity": "the lowest temperature at which one dose of the precursor by itself leaves a C atom a nm² in broken ligands, in K", "methods_and_checks": ["Our own mean-field simulations of thermal ALD on one face of the film, every 25 °C from 50 to 650 °C, with rate constants from plane-wave DFT: rev-vdW-DF2's structures and vibrations, and each functional's single points. The model has only the film's own surface and buries free carbon only where a quantity says so, so it can miss the decomposition that ends a real window. It assumes that by-products never return, so that an uphill cycle can run, that a dose of Si or B limits itself, and that just one layer of a compound film can react in a cycle, and mixes freely. It also assumes that H and a co-reactant's own species don't crowd the precursor's, though in DFT's layers they do. Many windows rest on that, so a note gives rev-vdW-DF2's value with shared crowding where it differs. Each cycle has its own list of steps, whose choice can change a carbon-bearing precursor's growth hundreds of times, and decide whether there is any. A full layer can jam, since a step's products need their whole size in it, which can give a false lack of growth. Growth counts as the film's where it's near its composition, the precursor doesn't go on depositing with its residues, and no one foreign solid stays favoured, with over one atom a nm² of its foreign elements on the face, through all the doses (in unlimited growth, the precursor's) of the last cycle, or of most of the last ones where they swing. One usually is after some dose, so a real film may be impure. Growth doesn't count as self-limited where a longer dose of the precursor, or of a co-reactant with Al or Zn, was found to raise the deposit steeply, to several layers. All four functionals put every checked deposition from a halide, a carbonyl or RuO4 too far uphill, by about half of its enthalpy's mean size, so a lack of growth, or etching, may be false even where they agree. This model missed our pass mark against published processes (70% of each outcome right, and temperatures within 50 K, better than guessing their median and 75% in order). So did an earlier version, whose cases guided its changes. It ran at its own doses, on flat faces, and is fitted to no case, but wasn't built blind to any. Growth counted, self-limited or not, at any temperature that the paper tried, unless one foreign solid stayed favoured. The figures are rev-vdW-DF2's. Its new cases are too few for a pass. Of 6 processes that grew the metal, it grew it in 3, but all of those are just old cases with one more dose. In 6 that grew an oxide or a nitride, it grew no metal, but nothing else either. For 7 precursors, its temperatures of decomposition were a mean 219 K from the published ones (42% of the absolute temperature; +162 K with its sign), or 120 K (23%; +40 K) if their carbon can become graphite, against 85 K for guessing their median. Many of the published ones are only upper bounds, and one is disputed. On the old cases, which are no test of the changes, it grew the metal in 19 of the 24 that did (RPBE in 4, and rev-vdW-DF2 in 2 if every adsorbate crowds every other), and wrongly in 3 of the 11 that didn't. It was off by 78 K (16%; +58 K) in 18 lowest reported temperatures of growth, against 47 K for guessing, and by 267 K (50%; +255 K) in 8 of decomposition, or 126 K (24%; +37 K) with graphite, against 86 K. Temperatures outside 50 to 650 °C count as those ends, and without graphite 9 of the 15 precursors didn't decompose below 650 °C. Most of the processes that grew the metal burn the ligands of Ru, Rh or Ir, and none confirms the model's growth from a chloride, or of a silicide or an aluminide. The model also missed our pass mark on published processes for Co, Cu, Ni, Pt, W and four nitrides, with no silicide or aluminide among them. They were listed beforehand, but the model was then changed after runs on closely related cycles, and a few weren't calculated. In rev-vdW-DF2 it grew the metal in 13 of 15 that did (7 if every adsorbate crowds every other, and 4 in RPBE), though two of those were only a Cu precursor's own decomposition. The count stayed at 13 until more of nitrogen's steps were added, which made it 14, but that came after these results had been seen, so the gain is no test. It grew the metal in just 2 of 12 more that had been set aside as poorer tests. It grew a conducting nitride in 2 of 10 that did, and only from 450 °C. Of 28 that gave an oxide, another nitride or nothing, it wrongly grew the conductor in 11 (4 with that crowding), and nothing in 14. With O₂ or O₃ as the only co-reactant, all 12 processes of Co, Cu, Ni and W really gave oxides, but it gave the metal in 7. It was off by a mean 122 K (23% of the absolute temperature; +89 K with its sign) in 11 lowest reported temperatures of growth, most of all on the nitrides, against 79 K for guessing their median. In 11 temperatures of decomposition, many only bounds and none on Cu or Ni, it was off by 264 K (51%; +264 K), or 135 K (26%; +84 K) with graphite, against 66 K. Those figures count as 650 °C the 2 that didn't grow below that, and the 7 that didn't decompose (1 with graphite)."], "members": [{"member": "Ru(C2H5)Cp(CO)2", "note": "Perhaps lower in rev-vdW-DF2, r²SCAN+rVV10, optB88-vdW and RPBE. With shared crowding, 348 K. In the model all sites are alike, and each fragment and top has the best place that was found, so on this face every site can act as the step's edge, and the terraces have no paths of their own. As the precursor lands, a ligand already lets go of much of its hold on the metal, so its binding includes that, and its first barriers aren't those of the whole molecule. Whether a search finds such a form is partly chance, and can make similar precursors' binding differ by over 2 eV. The precursor's carbon has no sink in the model's main runs, so any that stays shuts the face, and limits the growth by assumption. A lack of deposition by the precursor alone, or a window's upper end, is therefore no sign that it's stable. In the other limit, if its carbon can also become graphite with no barrier, which may be too easy, the precursor alone first goes on depositing at 300 °C in rev-vdW-DF2."}, {"member": "Ru(C6H6)(chd)", "note": "Perhaps lower in rev-vdW-DF2, r²SCAN+rVV10 and optB88-vdW. That run has only the shared steps, and may crowd the precursor's own O, N or Si differently, so either result may be false. In the model all sites are alike, and each fragment and top has the best place that was found, so on this face every site can act as the step's edge, and the terraces have no paths of their own. As the precursor lands, a ligand already lets go of much of its hold on the metal, so its binding includes that, and its first barriers aren't those of the whole molecule. Whether a search finds such a form is partly chance, and can make similar precursors' binding differ by over 2 eV. The precursor's carbon has no sink in the model's main runs, so any that stays shuts the face, and limits the growth by assumption. A lack of deposition by the precursor alone, or a window's upper end, is therefore no sign that it's stable. In the other limit, if its carbon can also become graphite with no barrier, which may be too easy, the precursor alone first goes on depositing at 300 °C in rev-vdW-DF2.", "RPBE": 373.0}, {"member": "Ru(CH2CHCHCH2)(PhEt)", "note": "Perhaps lower in rev-vdW-DF2, r²SCAN+rVV10, optB88-vdW and RPBE. In the model all sites are alike, and each fragment and top has the best place that was found, so on this face every site can act as the step's edge, and the terraces have no paths of their own. As the precursor lands, a ligand already lets go of much of its hold on the metal, so its binding includes that, and its first barriers aren't those of the whole molecule. Whether a search finds such a form is partly chance, and can make similar precursors' binding differ by over 2 eV. The precursor's carbon has no sink in the model's main runs, so any that stays shuts the face, and limits the growth by assumption. A lack of deposition by the precursor alone, or a window's upper end, is therefore no sign that it's stable. In the other limit, if its carbon can also become graphite with no barrier, which may be too easy, the precursor alone first goes on depositing at 625 °C in rev-vdW-DF2."}, {"member": "Ru(EtCp)(dmpd)", "note": "Perhaps lower in rev-vdW-DF2, r²SCAN+rVV10, optB88-vdW and RPBE. In the model all sites are alike, and each fragment and top has the best place that was found, so on this face every site can act as the step's edge, and the terraces have no paths of their own. As the precursor lands, a ligand already lets go of much of its hold on the metal, so its binding includes that, and its first barriers aren't those of the whole molecule. Whether a search finds such a form is partly chance, and can make similar precursors' binding differ by over 2 eV. The precursor's carbon has no sink in the model's main runs, so any that stays shuts the face, and limits the growth by assumption. A lack of deposition by the precursor alone, or a window's upper end, is therefore no sign that it's stable. In the other limit, if its carbon can also become graphite with no barrier, which may be too easy, the precursor alone first goes on depositing at 275 °C in rev-vdW-DF2."}, {"member": "Ru(EtCp)2", "note": "Perhaps lower in rev-vdW-DF2, r²SCAN+rVV10 and optB88-vdW. In the model all sites are alike, and each fragment and top has the best place that was found, so on this face every site can act as the step's edge, and the terraces have no paths of their own. As the precursor lands, a ligand already lets go of much of its hold on the metal, so its binding includes that, and its first barriers aren't those of the whole molecule. Whether a search finds such a form is partly chance, and can make similar precursors' binding differ by over 2 eV. The precursor's carbon has no sink in the model's main runs, so any that stays shuts the face, and limits the growth by assumption. A lack of deposition by the precursor alone, or a window's upper end, is therefore no sign that it's stable. In the other limit, if its carbon can also become graphite with no barrier, which may be too easy, the precursor alone first goes on depositing at 300 °C in rev-vdW-DF2."}, {"member": "Ru(Me-amd)2(CO)2", "note": "Perhaps lower in rev-vdW-DF2, r²SCAN+rVV10, optB88-vdW and RPBE. In the model all sites are alike, and each fragment and top has the best place that was found, so on this face every site can act as the step's edge, and the terraces have no paths of their own. As the precursor lands, a ligand already lets go of much of its hold on the metal, so its binding includes that, and its first barriers aren't those of the whole molecule. Whether a search finds such a form is partly chance, and can make similar precursors' binding differ by over 2 eV. The precursor's carbon has no sink in the model's main runs, so any that stays shuts the face, and limits the growth by assumption. A lack of deposition by the precursor alone, or a window's upper end, is therefore no sign that it's stable. In the other limit, if its carbon can also become graphite with no barrier, which may be too easy, the precursor alone first goes on depositing at 125 °C in rev-vdW-DF2."}, {"member": "Ru(PhEt)(chd)", "note": "Perhaps lower in rev-vdW-DF2, r²SCAN+rVV10, optB88-vdW and RPBE. In the model all sites are alike, and each fragment and top has the best place that was found, so on this face every site can act as the step's edge, and the terraces have no paths of their own. As the precursor lands, a ligand already lets go of much of its hold on the metal, so its binding includes that, and its first barriers aren't those of the whole molecule. Whether a search finds such a form is partly chance, and can make similar precursors' binding differ by over 2 eV. The precursor's carbon has no sink in the model's main runs, so any that stays shuts the face, and limits the growth by assumption. A lack of deposition by the precursor alone, or a window's upper end, is therefore no sign that it's stable. In the other limit, if its carbon can also become graphite with no barrier, which may be too easy, the precursor alone first goes on depositing at 275 °C in rev-vdW-DF2."}, {"member": "Ru(acac)2(CO)2", "note": "Perhaps lower in rev-vdW-DF2, r²SCAN+rVV10, optB88-vdW and RPBE. In the model all sites are alike, and each fragment and top has the best place that was found, so on this face every site can act as the step's edge, and the terraces have no paths of their own. The precursor's carbon has no sink in the model's main runs, so any that stays shuts the face, and limits the growth by assumption. A lack of deposition by the precursor alone, or a window's upper end, is therefore no sign that it's stable."}, {"member": "Ru(acac)3", "note": "Perhaps lower in rev-vdW-DF2, r²SCAN+rVV10, optB88-vdW and RPBE. In the model all sites are alike, and each fragment and top has the best place that was found, so on this face every site can act as the step's edge, and the terraces have no paths of their own. As the precursor lands, a ligand already lets go of much of its hold on the metal, so its binding includes that, and its first barriers aren't those of the whole molecule. Whether a search finds such a form is partly chance, and can make similar precursors' binding differ by over 2 eV. The precursor's carbon has no sink in the model's main runs, so any that stays shuts the face, and limits the growth by assumption. A lack of deposition by the precursor alone, or a window's upper end, is therefore no sign that it's stable."}, {"member": "Ru(chd)(CO)3", "note": "In the model all sites are alike, and each fragment and top has the best place that was found, so on this face every site can act as the step's edge, and the terraces have no paths of their own. As the precursor lands, a ligand already lets go of much of its hold on the metal, so its binding includes that, and its first barriers aren't those of the whole molecule. Whether a search finds such a form is partly chance, and can make similar precursors' binding differ by over 2 eV. The precursor's carbon has no sink in the model's main runs, so any that stays shuts the face, and limits the growth by assumption. A lack of deposition by the precursor alone, or a window's upper end, is therefore no sign that it's stable. In the other limit, if its carbon can also become graphite with no barrier, which may be too easy, the precursor alone first goes on depositing at 50 °C in rev-vdW-DF2.", "rev-vdW-DF2": 348.0, "optB88-vdW": 373.0}, {"member": "Ru(cymene)(chd)", "note": "Perhaps lower in rev-vdW-DF2, r²SCAN+rVV10, optB88-vdW and RPBE. In the model all sites are alike, and each fragment and top has the best place that was found, so on this face every site can act as the step's edge, and the terraces have no paths of their own. As the precursor lands, a ligand already lets go of much of its hold on the metal, so its binding includes that, and its first barriers aren't those of the whole molecule. Whether a search finds such a form is partly chance, and can make similar precursors' binding differ by over 2 eV. The precursor's carbon has no sink in the model's main runs, so any that stays shuts the face, and limits the growth by assumption. A lack of deposition by the precursor alone, or a window's upper end, is therefore no sign that it's stable."}, {"member": "Ru(dmbd)(CO)3", "note": "Perhaps lower in rev-vdW-DF2, r²SCAN+rVV10, optB88-vdW and RPBE. In the model all sites are alike, and each fragment and top has the best place that was found, so on this face every site can act as the step's edge, and the terraces have no paths of their own. As the precursor lands, a ligand already lets go of much of its hold on the metal, so its binding includes that, and its first barriers aren't those of the whole molecule. Whether a search finds such a form is partly chance, and can make similar precursors' binding differ by over 2 eV. The precursor's carbon has no sink in the model's main runs, so any that stays shuts the face, and limits the growth by assumption. A lack of deposition by the precursor alone, or a window's upper end, is therefore no sign that it's stable."}, {"member": "Ru(dmpd)2", "note": "Perhaps lower in rev-vdW-DF2, r²SCAN+rVV10, optB88-vdW and RPBE. In the model all sites are alike, and each fragment and top has the best place that was found, so on this face every site can act as the step's edge, and the terraces have no paths of their own. As the precursor lands, a ligand already lets go of much of its hold on the metal, so its binding includes that, and its first barriers aren't those of the whole molecule. Whether a search finds such a form is partly chance, and can make similar precursors' binding differ by over 2 eV. The precursor's carbon has no sink in the model's main runs, so any that stays shuts the face, and limits the growth by assumption. A lack of deposition by the precursor alone, or a window's upper end, is therefore no sign that it's stable."}, {"member": "Ru(tmm)(CO)3", "note": "Perhaps lower in rev-vdW-DF2, r²SCAN+rVV10, optB88-vdW and RPBE. In the model all sites are alike, and each fragment and top has the best place that was found, so on this face every site can act as the step's edge, and the terraces have no paths of their own. As the precursor lands, a ligand already lets go of much of its hold on the metal, so its binding includes that, and its first barriers aren't those of the whole molecule. Whether a search finds such a form is partly chance, and can make similar precursors' binding differ by over 2 eV. The precursor's carbon has no sink in the model's main runs, so any that stays shuts the face, and limits the growth by assumption. A lack of deposition by the precursor alone, or a window's upper end, is therefore no sign that it's stable. In the other limit, if its carbon can also become graphite with no barrier, which may be too easy, the precursor alone first goes on depositing at 125 °C in rev-vdW-DF2."}, {"member": "RuCp2", "note": "Perhaps lower in rev-vdW-DF2, r²SCAN+rVV10, optB88-vdW and RPBE. In the model all sites are alike, and each fragment and top has the best place that was found, so on this face every site can act as the step's edge, and the terraces have no paths of their own. As the precursor lands, a ligand already lets go of much of its hold on the metal, so its binding includes that, and its first barriers aren't those of the whole molecule. Whether a search finds such a form is partly chance, and can make similar precursors' binding differ by over 2 eV. The precursor's carbon has no sink in the model's main runs, so any that stays shuts the face, and limits the growth by assumption. A lack of deposition by the precursor alone, or a window's upper end, is therefore no sign that it's stable. In the other limit, if its carbon can also become graphite with no barrier, which may be too easy, the precursor alone first goes on depositing at 300 °C in rev-vdW-DF2."}]}, {"quantity": "the lowest temperature at which the precursor by itself goes on depositing if its carbon can also become graphite with no barrier, in K", "methods_and_checks": ["Our own mean-field simulations of thermal ALD on one face of the film, every 25 °C from 50 to 650 °C, with rate constants from plane-wave DFT: rev-vdW-DF2's structures and vibrations, and each functional's single points. The model has only the film's own surface and buries free carbon only where a quantity says so, so it can miss the decomposition that ends a real window. It assumes that by-products never return, so that an uphill cycle can run, that a dose of Si or B limits itself, and that just one layer of a compound film can react in a cycle, and mixes freely. It also assumes that H and a co-reactant's own species don't crowd the precursor's, though in DFT's layers they do. Many windows rest on that, so a note gives rev-vdW-DF2's value with shared crowding where it differs. Each cycle has its own list of steps, whose choice can change a carbon-bearing precursor's growth hundreds of times, and decide whether there is any. A full layer can jam, since a step's products need their whole size in it, which can give a false lack of growth. Growth counts as the film's where it's near its composition, the precursor doesn't go on depositing with its residues, and no one foreign solid stays favoured, with over one atom a nm² of its foreign elements on the face, through all the doses (in unlimited growth, the precursor's) of the last cycle, or of most of the last ones where they swing. One usually is after some dose, so a real film may be impure. Growth doesn't count as self-limited where a longer dose of the precursor, or of a co-reactant with Al or Zn, was found to raise the deposit steeply, to several layers. All four functionals put every checked deposition from a halide, a carbonyl or RuO4 too far uphill, by about half of its enthalpy's mean size, so a lack of growth, or etching, may be false even where they agree. This model missed our pass mark against published processes (70% of each outcome right, and temperatures within 50 K, better than guessing their median and 75% in order). So did an earlier version, whose cases guided its changes. It ran at its own doses, on flat faces, and is fitted to no case, but wasn't built blind to any. Growth counted, self-limited or not, at any temperature that the paper tried, unless one foreign solid stayed favoured. The figures are rev-vdW-DF2's. Its new cases are too few for a pass. Of 6 processes that grew the metal, it grew it in 3, but all of those are just old cases with one more dose. In 6 that grew an oxide or a nitride, it grew no metal, but nothing else either. For 7 precursors, its temperatures of decomposition were a mean 219 K from the published ones (42% of the absolute temperature; +162 K with its sign), or 120 K (23%; +40 K) if their carbon can become graphite, against 85 K for guessing their median. Many of the published ones are only upper bounds, and one is disputed. On the old cases, which are no test of the changes, it grew the metal in 19 of the 24 that did (RPBE in 4, and rev-vdW-DF2 in 2 if every adsorbate crowds every other), and wrongly in 3 of the 11 that didn't. It was off by 78 K (16%; +58 K) in 18 lowest reported temperatures of growth, against 47 K for guessing, and by 267 K (50%; +255 K) in 8 of decomposition, or 126 K (24%; +37 K) with graphite, against 86 K. Temperatures outside 50 to 650 °C count as those ends, and without graphite 9 of the 15 precursors didn't decompose below 650 °C. Most of the processes that grew the metal burn the ligands of Ru, Rh or Ir, and none confirms the model's growth from a chloride, or of a silicide or an aluminide. The model also missed our pass mark on published processes for Co, Cu, Ni, Pt, W and four nitrides, with no silicide or aluminide among them. They were listed beforehand, but the model was then changed after runs on closely related cycles, and a few weren't calculated. In rev-vdW-DF2 it grew the metal in 13 of 15 that did (7 if every adsorbate crowds every other, and 4 in RPBE), though two of those were only a Cu precursor's own decomposition. The count stayed at 13 until more of nitrogen's steps were added, which made it 14, but that came after these results had been seen, so the gain is no test. It grew the metal in just 2 of 12 more that had been set aside as poorer tests. It grew a conducting nitride in 2 of 10 that did, and only from 450 °C. Of 28 that gave an oxide, another nitride or nothing, it wrongly grew the conductor in 11 (4 with that crowding), and nothing in 14. With O₂ or O₃ as the only co-reactant, all 12 processes of Co, Cu, Ni and W really gave oxides, but it gave the metal in 7. It was off by a mean 122 K (23% of the absolute temperature; +89 K with its sign) in 11 lowest reported temperatures of growth, most of all on the nitrides, against 79 K for guessing their median. In 11 temperatures of decomposition, many only bounds and none on Cu or Ni, it was off by 264 K (51%; +264 K), or 135 K (26%; +84 K) with graphite, against 66 K. Those figures count as 650 °C the 2 that didn't grow below that, and the 7 that didn't decompose (1 with graphite)."], "members": [{"member": "Ru(C2H5)Cp(CO)2", "note": "In the model all sites are alike, and each fragment and top has the best place that was found, so on this face every site can act as the step's edge, and the terraces have no paths of their own. As the precursor lands, a ligand already lets go of much of its hold on the metal, so its binding includes that, and its first barriers aren't those of the whole molecule. Whether a search finds such a form is partly chance, and can make similar precursors' binding differ by over 2 eV. The precursor's carbon has no sink in the model's main runs, so any that stays shuts the face, and limits the growth by assumption. A lack of deposition by the precursor alone, or a window's upper end, is therefore no sign that it's stable. In the other limit, if its carbon can also become graphite with no barrier, which may be too easy, the precursor alone first goes on depositing at 300 °C in rev-vdW-DF2.", "rev-vdW-DF2": 573.0, "r²SCAN+rVV10": 623.0, "optB88-vdW": 573.0}, {"member": "Ru(C6H6)(chd)", "note": "That run has only the shared steps, and may crowd the precursor's own O, N or Si differently, so either result may be false. In the model all sites are alike, and each fragment and top has the best place that was found, so on this face every site can act as the step's edge, and the terraces have no paths of their own. As the precursor lands, a ligand already lets go of much of its hold on the metal, so its binding includes that, and its first barriers aren't those of the whole molecule. Whether a search finds such a form is partly chance, and can make similar precursors' binding differ by over 2 eV. The precursor's carbon has no sink in the model's main runs, so any that stays shuts the face, and limits the growth by assumption. A lack of deposition by the precursor alone, or a window's upper end, is therefore no sign that it's stable. In the other limit, if its carbon can also become graphite with no barrier, which may be too easy, the precursor alone first goes on depositing at 300 °C in rev-vdW-DF2.", "rev-vdW-DF2": 573.0, "r²SCAN+rVV10": 623.0, "optB88-vdW": 573.0, "RPBE": 498.0}, {"member": "Ru(CH2CHCHCH2)(PhEt)", "note": "No temperature can be given in r²SCAN+rVV10. With shared crowding, 423 K. In the model all sites are alike, and each fragment and top has the best place that was found, so on this face every site can act as the step's edge, and the terraces have no paths of their own. As the precursor lands, a ligand already lets go of much of its hold on the metal, so its binding includes that, and its first barriers aren't those of the whole molecule. Whether a search finds such a form is partly chance, and can make similar precursors' binding differ by over 2 eV. The precursor's carbon has no sink in the model's main runs, so any that stays shuts the face, and limits the growth by assumption. A lack of deposition by the precursor alone, or a window's upper end, is therefore no sign that it's stable. In the other limit, if its carbon can also become graphite with no barrier, which may be too easy, the precursor alone first goes on depositing at 625 °C in rev-vdW-DF2.", "rev-vdW-DF2": 898.0, "optB88-vdW": 473.0, "RPBE": 473.0}, {"member": "Ru(EtCp)(dmpd)", "note": "In the model all sites are alike, and each fragment and top has the best place that was found, so on this face every site can act as the step's edge, and the terraces have no paths of their own. As the precursor lands, a ligand already lets go of much of its hold on the metal, so its binding includes that, and its first barriers aren't those of the whole molecule. Whether a search finds such a form is partly chance, and can make similar precursors' binding differ by over 2 eV. The precursor's carbon has no sink in the model's main runs, so any that stays shuts the face, and limits the growth by assumption. A lack of deposition by the precursor alone, or a window's upper end, is therefore no sign that it's stable. In the other limit, if its carbon can also become graphite with no barrier, which may be too easy, the precursor alone first goes on depositing at 275 °C in rev-vdW-DF2.", "r²SCAN+rVV10": 598.0, "optB88-vdW": 573.0}, {"member": "Ru(EtCp)2", "note": "In the model all sites are alike, and each fragment and top has the best place that was found, so on this face every site can act as the step's edge, and the terraces have no paths of their own. As the precursor lands, a ligand already lets go of much of its hold on the metal, so its binding includes that, and its first barriers aren't those of the whole molecule. Whether a search finds such a form is partly chance, and can make similar precursors' binding differ by over 2 eV. The precursor's carbon has no sink in the model's main runs, so any that stays shuts the face, and limits the growth by assumption. A lack of deposition by the precursor alone, or a window's upper end, is therefore no sign that it's stable. In the other limit, if its carbon can also become graphite with no barrier, which may be too easy, the precursor alone first goes on depositing at 300 °C in rev-vdW-DF2.", "rev-vdW-DF2": 573.0, "r²SCAN+rVV10": 623.0, "optB88-vdW": 573.0, "RPBE": 773.0}, {"member": "Ru(Me-amd)2(CO)2", "note": "With shared crowding, 348 K. In the model all sites are alike, and each fragment and top has the best place that was found, so on this face every site can act as the step's edge, and the terraces have no paths of their own. As the precursor lands, a ligand already lets go of much of its hold on the metal, so its binding includes that, and its first barriers aren't those of the whole molecule. Whether a search finds such a form is partly chance, and can make similar precursors' binding differ by over 2 eV. The precursor's carbon has no sink in the model's main runs, so any that stays shuts the face, and limits the growth by assumption. A lack of deposition by the precursor alone, or a window's upper end, is therefore no sign that it's stable. In the other limit, if its carbon can also become graphite with no barrier, which may be too easy, the precursor alone first goes on depositing at 125 °C in rev-vdW-DF2.", "r²SCAN+rVV10": 423.0, "optB88-vdW": 448.0}, {"member": "Ru(PhEt)(chd)", "note": "In the model all sites are alike, and each fragment and top has the best place that was found, so on this face every site can act as the step's edge, and the terraces have no paths of their own. As the precursor lands, a ligand already lets go of much of its hold on the metal, so its binding includes that, and its first barriers aren't those of the whole molecule. Whether a search finds such a form is partly chance, and can make similar precursors' binding differ by over 2 eV. The precursor's carbon has no sink in the model's main runs, so any that stays shuts the face, and limits the growth by assumption. A lack of deposition by the precursor alone, or a window's upper end, is therefore no sign that it's stable. In the other limit, if its carbon can also become graphite with no barrier, which may be too easy, the precursor alone first goes on depositing at 275 °C in rev-vdW-DF2.", "optB88-vdW": 423.0, "RPBE": 473.0}, {"member": "Ru(acac)2(CO)2", "note": "No temperature can be given in RPBE. In the model all sites are alike, and each fragment and top has the best place that was found, so on this face every site can act as the step's edge, and the terraces have no paths of their own. The precursor's carbon has no sink in the model's main runs, so any that stays shuts the face, and limits the growth by assumption. A lack of deposition by the precursor alone, or a window's upper end, is therefore no sign that it's stable.", "rev-vdW-DF2": 523.0, "optB88-vdW": 523.0}, {"member": "Ru(acac)3", "note": "No temperature can be given in RPBE. In the model all sites are alike, and each fragment and top has the best place that was found, so on this face every site can act as the step's edge, and the terraces have no paths of their own. As the precursor lands, a ligand already lets go of much of its hold on the metal, so its binding includes that, and its first barriers aren't those of the whole molecule. Whether a search finds such a form is partly chance, and can make similar precursors' binding differ by over 2 eV. The precursor's carbon has no sink in the model's main runs, so any that stays shuts the face, and limits the growth by assumption. A lack of deposition by the precursor alone, or a window's upper end, is therefore no sign that it's stable.", "rev-vdW-DF2": 523.0, "optB88-vdW": 523.0}, {"member": "Ru(chd)(CO)3", "note": "Perhaps lower in rev-vdW-DF2, optB88-vdW and RPBE. In the model all sites are alike, and each fragment and top has the best place that was found, so on this face every site can act as the step's edge, and the terraces have no paths of their own. As the precursor lands, a ligand already lets go of much of its hold on the metal, so its binding includes that, and its first barriers aren't those of the whole molecule. Whether a search finds such a form is partly chance, and can make similar precursors' binding differ by over 2 eV. The precursor's carbon has no sink in the model's main runs, so any that stays shuts the face, and limits the growth by assumption. A lack of deposition by the precursor alone, or a window's upper end, is therefore no sign that it's stable. In the other limit, if its carbon can also become graphite with no barrier, which may be too easy, the precursor alone first goes on depositing at 50 °C in rev-vdW-DF2.", "r²SCAN+rVV10": 348.0}, {"member": "Ru(cymene)(chd)", "note": "With shared crowding, 423 K. In the model all sites are alike, and each fragment and top has the best place that was found, so on this face every site can act as the step's edge, and the terraces have no paths of their own. As the precursor lands, a ligand already lets go of much of its hold on the metal, so its binding includes that, and its first barriers aren't those of the whole molecule. Whether a search finds such a form is partly chance, and can make similar precursors' binding differ by over 2 eV. The precursor's carbon has no sink in the model's main runs, so any that stays shuts the face, and limits the growth by assumption. A lack of deposition by the precursor alone, or a window's upper end, is therefore no sign that it's stable.", "rev-vdW-DF2": 498.0, "optB88-vdW": 448.0}, {"member": "Ru(dmbd)(CO)3", "note": "With shared crowding, 448 K. In the model all sites are alike, and each fragment and top has the best place that was found, so on this face every site can act as the step's edge, and the terraces have no paths of their own. As the precursor lands, a ligand already lets go of much of its hold on the metal, so its binding includes that, and its first barriers aren't those of the whole molecule. Whether a search finds such a form is partly chance, and can make similar precursors' binding differ by over 2 eV. The precursor's carbon has no sink in the model's main runs, so any that stays shuts the face, and limits the growth by assumption. A lack of deposition by the precursor alone, or a window's upper end, is therefore no sign that it's stable.", "rev-vdW-DF2": 473.0, "r²SCAN+rVV10": 498.0, "optB88-vdW": 473.0, "RPBE": 473.0}, {"member": "Ru(dmpd)2", "note": "In the model all sites are alike, and each fragment and top has the best place that was found, so on this face every site can act as the step's edge, and the terraces have no paths of their own. As the precursor lands, a ligand already lets go of much of its hold on the metal, so its binding includes that, and its first barriers aren't those of the whole molecule. Whether a search finds such a form is partly chance, and can make similar precursors' binding differ by over 2 eV. The precursor's carbon has no sink in the model's main runs, so any that stays shuts the face, and limits the growth by assumption. A lack of deposition by the precursor alone, or a window's upper end, is therefore no sign that it's stable.", "rev-vdW-DF2": 448.0, "r²SCAN+rVV10": 498.0, "optB88-vdW": 473.0, "RPBE": 473.0}, {"member": "Ru(tmm)(CO)3", "note": "With shared crowding, 473 K. In the model all sites are alike, and each fragment and top has the best place that was found, so on this face every site can act as the step's edge, and the terraces have no paths of their own. As the precursor lands, a ligand already lets go of much of its hold on the metal, so its binding includes that, and its first barriers aren't those of the whole molecule. Whether a search finds such a form is partly chance, and can make similar precursors' binding differ by over 2 eV. The precursor's carbon has no sink in the model's main runs, so any that stays shuts the face, and limits the growth by assumption. A lack of deposition by the precursor alone, or a window's upper end, is therefore no sign that it's stable. In the other limit, if its carbon can also become graphite with no barrier, which may be too easy, the precursor alone first goes on depositing at 125 °C in rev-vdW-DF2.", "r²SCAN+rVV10": 423.0}, {"member": "RuCp2", "note": "In the model all sites are alike, and each fragment and top has the best place that was found, so on this face every site can act as the step's edge, and the terraces have no paths of their own. As the precursor lands, a ligand already lets go of much of its hold on the metal, so its binding includes that, and its first barriers aren't those of the whole molecule. Whether a search finds such a form is partly chance, and can make similar precursors' binding differ by over 2 eV. The precursor's carbon has no sink in the model's main runs, so any that stays shuts the face, and limits the growth by assumption. A lack of deposition by the precursor alone, or a window's upper end, is therefore no sign that it's stable. In the other limit, if its carbon can also become graphite with no barrier, which may be too easy, the precursor alone first goes on depositing at 300 °C in rev-vdW-DF2.", "rev-vdW-DF2": 573.0, "r²SCAN+rVV10": 623.0, "optB88-vdW": 573.0, "RPBE": 573.0}]}, {"quantity": "the width of the film's window of self-limited growth up to 400 °C, in K (25 for each temperature in it)", "methods_and_checks": ["Our own mean-field simulations of thermal ALD on one face of the film, every 25 °C from 50 to 650 °C, with rate constants from plane-wave DFT: rev-vdW-DF2's structures and vibrations, and each functional's single points. The model has only the film's own surface and buries free carbon only where a quantity says so, so it can miss the decomposition that ends a real window. It assumes that by-products never return, so that an uphill cycle can run, that a dose of Si or B limits itself, and that just one layer of a compound film can react in a cycle, and mixes freely. It also assumes that H and a co-reactant's own species don't crowd the precursor's, though in DFT's layers they do. Many windows rest on that, so a note gives rev-vdW-DF2's value with shared crowding where it differs. Each cycle has its own list of steps, whose choice can change a carbon-bearing precursor's growth hundreds of times, and decide whether there is any. A full layer can jam, since a step's products need their whole size in it, which can give a false lack of growth. Growth counts as the film's where it's near its composition, the precursor doesn't go on depositing with its residues, and no one foreign solid stays favoured, with over one atom a nm² of its foreign elements on the face, through all the doses (in unlimited growth, the precursor's) of the last cycle, or of most of the last ones where they swing. One usually is after some dose, so a real film may be impure. Growth doesn't count as self-limited where a longer dose of the precursor, or of a co-reactant with Al or Zn, was found to raise the deposit steeply, to several layers. All four functionals put every checked deposition from a halide, a carbonyl or RuO4 too far uphill, by about half of its enthalpy's mean size, so a lack of growth, or etching, may be false even where they agree. This model missed our pass mark against published processes (70% of each outcome right, and temperatures within 50 K, better than guessing their median and 75% in order). So did an earlier version, whose cases guided its changes. It ran at its own doses, on flat faces, and is fitted to no case, but wasn't built blind to any. Growth counted, self-limited or not, at any temperature that the paper tried, unless one foreign solid stayed favoured. The figures are rev-vdW-DF2's. Its new cases are too few for a pass. Of 6 processes that grew the metal, it grew it in 3, but all of those are just old cases with one more dose. In 6 that grew an oxide or a nitride, it grew no metal, but nothing else either. For 7 precursors, its temperatures of decomposition were a mean 219 K from the published ones (42% of the absolute temperature; +162 K with its sign), or 120 K (23%; +40 K) if their carbon can become graphite, against 85 K for guessing their median. Many of the published ones are only upper bounds, and one is disputed. On the old cases, which are no test of the changes, it grew the metal in 19 of the 24 that did (RPBE in 4, and rev-vdW-DF2 in 2 if every adsorbate crowds every other), and wrongly in 3 of the 11 that didn't. It was off by 78 K (16%; +58 K) in 18 lowest reported temperatures of growth, against 47 K for guessing, and by 267 K (50%; +255 K) in 8 of decomposition, or 126 K (24%; +37 K) with graphite, against 86 K. Temperatures outside 50 to 650 °C count as those ends, and without graphite 9 of the 15 precursors didn't decompose below 650 °C. Most of the processes that grew the metal burn the ligands of Ru, Rh or Ir, and none confirms the model's growth from a chloride, or of a silicide or an aluminide. The model also missed our pass mark on published processes for Co, Cu, Ni, Pt, W and four nitrides, with no silicide or aluminide among them. They were listed beforehand, but the model was then changed after runs on closely related cycles, and a few weren't calculated. In rev-vdW-DF2 it grew the metal in 13 of 15 that did (7 if every adsorbate crowds every other, and 4 in RPBE), though two of those were only a Cu precursor's own decomposition. The count stayed at 13 until more of nitrogen's steps were added, which made it 14, but that came after these results had been seen, so the gain is no test. It grew the metal in just 2 of 12 more that had been set aside as poorer tests. It grew a conducting nitride in 2 of 10 that did, and only from 450 °C. Of 28 that gave an oxide, another nitride or nothing, it wrongly grew the conductor in 11 (4 with that crowding), and nothing in 14. With O₂ or O₃ as the only co-reactant, all 12 processes of Co, Cu, Ni and W really gave oxides, but it gave the metal in 7. It was off by a mean 122 K (23% of the absolute temperature; +89 K with its sign) in 11 lowest reported temperatures of growth, most of all on the nitrides, against 79 K for guessing their median. In 11 temperatures of decomposition, many only bounds and none on Cu or Ni, it was off by 264 K (51%; +264 K), or 135 K (26%; +84 K) with graphite, against 66 K. Those figures count as 650 °C the 2 that didn't grow below that, and the 7 that didn't decompose (1 with graphite)."], "members": [{"member": "Ru(C2H5)Cp(CO)2", "note": "With shared crowding, 25 K. The precursor's own deposition leaves 50 K of rev-vdW-DF2's window if its carbon can also become graphite with no barrier. At 325 °C rev-vdW-DF2 favours solid C after Ru(C2H5)Cp(CO)2, by 0.59 eV an atom. The model keeps such atoms on top, for another dose to remove, so a real film may be less pure, or that solid. In the model all sites are alike, and each fragment and top has the best place that was found, so on this face every site can act as the step's edge, and the terraces have no paths of their own. As the precursor lands, a ligand already lets go of much of its hold on the metal, so its binding includes that, and its first barriers aren't those of the whole molecule. Whether a search finds such a form is partly chance, and can make similar precursors' binding differ by over 2 eV. The precursor's carbon has no sink in the model's main runs, so any that stays shuts the face, and limits the growth by assumption. A lack of deposition by the precursor alone, or a window's upper end, is therefore no sign that it's stable. In the other limit, if its carbon can also become graphite with no barrier, which may be too easy, the precursor alone first goes on depositing at 300 °C in rev-vdW-DF2. Such swings need the model's uniform layer, and may not be real.", "r²SCAN+rVV10": 125.0, "optB88-vdW": 200.0}, {"member": "Ru(C6H6)(chd)", "note": "With shared crowding, 75 K. At 300 °C rev-vdW-DF2 favours solid C after Ru(C6H6)(chd), by 0.41 eV an atom. The model keeps such atoms on top, for another dose to remove, so a real film may be less pure, or that solid. That run has only the shared steps, and may crowd the precursor's own O, N or Si differently, so either result may be false. In the model all sites are alike, and each fragment and top has the best place that was found, so on this face every site can act as the step's edge, and the terraces have no paths of their own. As the precursor lands, a ligand already lets go of much of its hold on the metal, so its binding includes that, and its first barriers aren't those of the whole molecule. Whether a search finds such a form is partly chance, and can make similar precursors' binding differ by over 2 eV. The precursor's carbon has no sink in the model's main runs, so any that stays shuts the face, and limits the growth by assumption. A lack of deposition by the precursor alone, or a window's upper end, is therefore no sign that it's stable. In the other limit, if its carbon can also become graphite with no barrier, which may be too easy, the precursor alone first goes on depositing at 300 °C in rev-vdW-DF2. Growth counts as self-limited at 475 to 650 °C in rev-vdW-DF2; 500 to 650 °C in r²SCAN+rVV10; 425 to 650 °C in optB88-vdW; 650 °C in RPBE, though it's unlimited at a lower temperature. Only thresholds tell the two apart, so it may still rise in step with the dose. At 275 °C in rev-vdW-DF2; 275 °C in optB88-vdW the cycles don't settle, but swing, and their mean is given. Such swings need the model's uniform layer, and may not be real.", "r²SCAN+rVV10": 75.0, "optB88-vdW": 75.0}, {"member": "Ru(CH2CHCHCH2)(PhEt)", "note": "In the model all sites are alike, and each fragment and top has the best place that was found, so on this face every site can act as the step's edge, and the terraces have no paths of their own. As the precursor lands, a ligand already lets go of much of its hold on the metal, so its binding includes that, and its first barriers aren't those of the whole molecule. Whether a search finds such a form is partly chance, and can make similar precursors' binding differ by over 2 eV. The precursor's carbon has no sink in the model's main runs, so any that stays shuts the face, and limits the growth by assumption. A lack of deposition by the precursor alone, or a window's upper end, is therefore no sign that it's stable. In the other limit, if its carbon can also become graphite with no barrier, which may be too easy, the precursor alone first goes on depositing at 625 °C in rev-vdW-DF2. A functional was run so long at one temperature at most, so growth may start late at others too. At 450 °C in rev-vdW-DF2; 400 °C in optB88-vdW the cycles don't settle, but swing, and their mean is given. Such swings need the model's uniform layer, and may not be real.", "r²SCAN+rVV10": 50.0, "optB88-vdW": 200.0}, {"member": "Ru(EtCp)(dmpd)", "note": "With shared crowding, 0 K. The precursor's own deposition leaves 0 K of rev-vdW-DF2's window if its carbon can also become graphite with no barrier. At 375 °C rev-vdW-DF2 favours solid C after Ru(EtCp)(dmpd), by 0.49 eV an atom. The model keeps such atoms on top, for another dose to remove, so a real film may be less pure, or that solid. In the model all sites are alike, and each fragment and top has the best place that was found, so on this face every site can act as the step's edge, and the terraces have no paths of their own. As the precursor lands, a ligand already lets go of much of its hold on the metal, so its binding includes that, and its first barriers aren't those of the whole molecule. Whether a search finds such a form is partly chance, and can make similar precursors' binding differ by over 2 eV. The precursor's carbon has no sink in the model's main runs, so any that stays shuts the face, and limits the growth by assumption. A lack of deposition by the precursor alone, or a window's upper end, is therefore no sign that it's stable. In the other limit, if its carbon can also become graphite with no barrier, which may be too easy, the precursor alone first goes on depositing at 275 °C in rev-vdW-DF2. A functional was run so long at one temperature at most, so growth may start late at others too.", "r²SCAN+rVV10": 50.0, "optB88-vdW": 50.0}, {"member": "Ru(EtCp)2", "note": "With shared crowding, 0 K. The precursor's own deposition leaves 0 K of rev-vdW-DF2's window if its carbon can also become graphite with no barrier. At 400 °C rev-vdW-DF2 favours solid C after Ru(EtCp)2, by 0.18 eV an atom. The model keeps such atoms on top, for another dose to remove, so a real film may be less pure, or that solid. In the model all sites are alike, and each fragment and top has the best place that was found, so on this face every site can act as the step's edge, and the terraces have no paths of their own. As the precursor lands, a ligand already lets go of much of its hold on the metal, so its binding includes that, and its first barriers aren't those of the whole molecule. Whether a search finds such a form is partly chance, and can make similar precursors' binding differ by over 2 eV. The precursor's carbon has no sink in the model's main runs, so any that stays shuts the face, and limits the growth by assumption. A lack of deposition by the precursor alone, or a window's upper end, is therefore no sign that it's stable. In the other limit, if its carbon can also become graphite with no barrier, which may be too easy, the precursor alone first goes on depositing at 300 °C in rev-vdW-DF2. A functional was run so long at one temperature at most, so growth may start late at others too. At 375 °C in rev-vdW-DF2 the cycles don't settle, but swing, and their mean is given. Such swings need the model's uniform layer, and may not be real.", "r²SCAN+rVV10": 0.0, "optB88-vdW": 25.0}, {"member": "Ru(Me-amd)2(CO)2", "note": "With shared crowding, 50 K. The precursor's own deposition leaves 25 K of rev-vdW-DF2's window if its carbon can also become graphite with no barrier. At 300 °C rev-vdW-DF2 favours solid C after Ru(Me-amd)2(CO)2, by 0.37 eV an atom. The model keeps such atoms on top, for another dose to remove, so a real film may be less pure, or that solid. In the model all sites are alike, and each fragment and top has the best place that was found, so on this face every site can act as the step's edge, and the terraces have no paths of their own. As the precursor lands, a ligand already lets go of much of its hold on the metal, so its binding includes that, and its first barriers aren't those of the whole molecule. Whether a search finds such a form is partly chance, and can make similar precursors' binding differ by over 2 eV. The precursor's carbon has no sink in the model's main runs, so any that stays shuts the face, and limits the growth by assumption. A lack of deposition by the precursor alone, or a window's upper end, is therefore no sign that it's stable. In the other limit, if its carbon can also become graphite with no barrier, which may be too easy, the precursor alone first goes on depositing at 125 °C in rev-vdW-DF2. Only thresholds tell the two apart, so it may still rise in step with the dose. At 125 °C in optB88-vdW the cycles don't settle, but swing, and their mean is given. Such swings need the model's uniform layer, and may not be real.", "r²SCAN+rVV10": 175.0, "optB88-vdW": 250.0}, {"member": "Ru(PhEt)(chd)", "note": "With shared crowding, 0 K. The precursor's own deposition leaves 50 K of rev-vdW-DF2's window if its carbon can also become graphite with no barrier. In the model all sites are alike, and each fragment and top has the best place that was found, so on this face every site can act as the step's edge, and the terraces have no paths of their own. As the precursor lands, a ligand already lets go of much of its hold on the metal, so its binding includes that, and its first barriers aren't those of the whole molecule. Whether a search finds such a form is partly chance, and can make similar precursors' binding differ by over 2 eV. The precursor's carbon has no sink in the model's main runs, so any that stays shuts the face, and limits the growth by assumption. A lack of deposition by the precursor alone, or a window's upper end, is therefore no sign that it's stable. In the other limit, if its carbon can also become graphite with no barrier, which may be too easy, the precursor alone first goes on depositing at 275 °C in rev-vdW-DF2. Only thresholds tell the two apart, so it may still rise in step with the dose. Such swings need the model's uniform layer, and may not be real.", "r²SCAN+rVV10": 75.0, "optB88-vdW": 50.0}, {"member": "Ru(acac)2(CO)2", "note": "With shared crowding, 50 K. The precursor's own deposition leaves 25 K of rev-vdW-DF2's window if its carbon can also become graphite with no barrier. At 325 °C rev-vdW-DF2 favours solid C after Ru(acac)2(CO)2, by 0.53 eV an atom. The model keeps such atoms on top, for another dose to remove, so a real film may be less pure, or that solid. In the model all sites are alike, and each fragment and top has the best place that was found, so on this face every site can act as the step's edge, and the terraces have no paths of their own. The precursor's carbon has no sink in the model's main runs, so any that stays shuts the face, and limits the growth by assumption. A lack of deposition by the precursor alone, or a window's upper end, is therefore no sign that it's stable.", "r²SCAN+rVV10": 200.0, "optB88-vdW": 200.0}, {"member": "Ru(acac)3", "note": "With shared crowding, 50 K. The precursor's own deposition leaves 0 K of rev-vdW-DF2's window if its carbon can also become graphite with no barrier. At 325 °C rev-vdW-DF2 favours solid C after Ru(acac)3, by 0.54 eV an atom. The model keeps such atoms on top, for another dose to remove, so a real film may be less pure, or that solid. In the model all sites are alike, and each fragment and top has the best place that was found, so on this face every site can act as the step's edge, and the terraces have no paths of their own. As the precursor lands, a ligand already lets go of much of its hold on the metal, so its binding includes that, and its first barriers aren't those of the whole molecule. Whether a search finds such a form is partly chance, and can make similar precursors' binding differ by over 2 eV. The precursor's carbon has no sink in the model's main runs, so any that stays shuts the face, and limits the growth by assumption. A lack of deposition by the precursor alone, or a window's upper end, is therefore no sign that it's stable.", "r²SCAN+rVV10": 200.0, "optB88-vdW": 200.0}, {"member": "Ru(chd)(CO)3", "note": "In the model all sites are alike, and each fragment and top has the best place that was found, so on this face every site can act as the step's edge, and the terraces have no paths of their own. As the precursor lands, a ligand already lets go of much of its hold on the metal, so its binding includes that, and its first barriers aren't those of the whole molecule. Whether a search finds such a form is partly chance, and can make similar precursors' binding differ by over 2 eV. The precursor's carbon has no sink in the model's main runs, so any that stays shuts the face, and limits the growth by assumption. A lack of deposition by the precursor alone, or a window's upper end, is therefore no sign that it's stable. In the other limit, if its carbon can also become graphite with no barrier, which may be too easy, the precursor alone first goes on depositing at 50 °C in rev-vdW-DF2.", "r²SCAN+rVV10": 0.0, "optB88-vdW": 0.0}, {"member": "Ru(cymene)(chd)", "note": "In the model all sites are alike, and each fragment and top has the best place that was found, so on this face every site can act as the step's edge, and the terraces have no paths of their own. As the precursor lands, a ligand already lets go of much of its hold on the metal, so its binding includes that, and its first barriers aren't those of the whole molecule. Whether a search finds such a form is partly chance, and can make similar precursors' binding differ by over 2 eV. The precursor's carbon has no sink in the model's main runs, so any that stays shuts the face, and limits the growth by assumption. A lack of deposition by the precursor alone, or a window's upper end, is therefore no sign that it's stable. Growth counts as self-limited at 650 °C in rev-vdW-DF2, though it's unlimited at a lower temperature. Only thresholds tell the two apart, so it may still rise in step with the dose. ", "r²SCAN+rVV10": 0.0, "optB88-vdW": 0.0}, {"member": "Ru(dmbd)(CO)3", "note": "With shared crowding, 0 K. The precursor's own deposition leaves 0 K of rev-vdW-DF2's window if its carbon can also become graphite with no barrier. At 300 °C, in most or all of the last cycles, rev-vdW-DF2 favours solid C after Ru(dmbd)(CO)3, by 0.21 eV an atom. The model keeps such atoms on top, for another dose to remove, so a real film may be less pure, or that solid. In the model all sites are alike, and each fragment and top has the best place that was found, so on this face every site can act as the step's edge, and the terraces have no paths of their own. As the precursor lands, a ligand already lets go of much of its hold on the metal, so its binding includes that, and its first barriers aren't those of the whole molecule. Whether a search finds such a form is partly chance, and can make similar precursors' binding differ by over 2 eV. The precursor's carbon has no sink in the model's main runs, so any that stays shuts the face, and limits the growth by assumption. A lack of deposition by the precursor alone, or a window's upper end, is therefore no sign that it's stable. At 300 to 375 °C in rev-vdW-DF2 the cycles don't settle, but swing, and their mean is given. Such swings need the model's uniform layer, and may not be real.", "r²SCAN+rVV10": 150.0, "optB88-vdW": 225.0}, {"member": "Ru(dmpd)2", "note": "With shared crowding, 50 K. The precursor's own deposition leaves 0 K of rev-vdW-DF2's window if its carbon can also become graphite with no barrier. At 325 °C rev-vdW-DF2 favours solid C after Ru(dmpd)2, by 0.57 eV an atom. The model keeps such atoms on top, for another dose to remove, so a real film may be less pure, or that solid. In the model all sites are alike, and each fragment and top has the best place that was found, so on this face every site can act as the step's edge, and the terraces have no paths of their own. As the precursor lands, a ligand already lets go of much of its hold on the metal, so its binding includes that, and its first barriers aren't those of the whole molecule. Whether a search finds such a form is partly chance, and can make similar precursors' binding differ by over 2 eV. The precursor's carbon has no sink in the model's main runs, so any that stays shuts the face, and limits the growth by assumption. A lack of deposition by the precursor alone, or a window's upper end, is therefore no sign that it's stable. A functional was run so long at one temperature at most, so growth may start late at others too.", "r²SCAN+rVV10": 150.0, "optB88-vdW": 225.0}, {"member": "Ru(tmm)(CO)3", "note": "With shared crowding, 0 K. The precursor's own deposition leaves 0 K of rev-vdW-DF2's window if its carbon can also become graphite with no barrier. The model keeps such atoms on top, for another dose to remove, so a real film may be less pure, or that solid. In the model all sites are alike, and each fragment and top has the best place that was found, so on this face every site can act as the step's edge, and the terraces have no paths of their own. As the precursor lands, a ligand already lets go of much of its hold on the metal, so its binding includes that, and its first barriers aren't those of the whole molecule. Whether a search finds such a form is partly chance, and can make similar precursors' binding differ by over 2 eV. The precursor's carbon has no sink in the model's main runs, so any that stays shuts the face, and limits the growth by assumption. A lack of deposition by the precursor alone, or a window's upper end, is therefore no sign that it's stable. In the other limit, if its carbon can also become graphite with no barrier, which may be too easy, the precursor alone first goes on depositing at 125 °C in rev-vdW-DF2. At 450 °C in r²SCAN+rVV10; 300 to 400 °C in optB88-vdW; 400 °C in RPBE the cycles don't settle, but swing, and their mean is given. Such swings need the model's uniform layer, and may not be real.", "r²SCAN+rVV10": 0.0, "optB88-vdW": 125.0}, {"member": "RuCp2", "note": "With shared crowding, 25 K. The precursor's own deposition leaves 50 K of rev-vdW-DF2's window if its carbon can also become graphite with no barrier. At 325 °C rev-vdW-DF2 favours solid C after RuCp2, by 0.59 eV an atom. The model keeps such atoms on top, for another dose to remove, so a real film may be less pure, or that solid. In the model all sites are alike, and each fragment and top has the best place that was found, so on this face every site can act as the step's edge, and the terraces have no paths of their own. As the precursor lands, a ligand already lets go of much of its hold on the metal, so its binding includes that, and its first barriers aren't those of the whole molecule. Whether a search finds such a form is partly chance, and can make similar precursors' binding differ by over 2 eV. The precursor's carbon has no sink in the model's main runs, so any that stays shuts the face, and limits the growth by assumption. A lack of deposition by the precursor alone, or a window's upper end, is therefore no sign that it's stable. In the other limit, if its carbon can also become graphite with no barrier, which may be too easy, the precursor alone first goes on depositing at 300 °C in rev-vdW-DF2. A functional was run so long at one temperature at most, so growth may start late at others too. Such swings need the model's uniform layer, and may not be real.", "r²SCAN+rVV10": 100.0, "optB88-vdW": 200.0}, {"member": "RuO4", "note": "In the model all sites are alike, and each fragment and top has the best place that was found, so on this face every site can act as the step's edge, and the terraces have no paths of their own. RuO3 leaves as fast as its vapour pressure in the model allows at 425 to 650 °C in rev-vdW-DF2; 625 to 650 °C in r²SCAN+rVV10; 450 to 650 °C in optB88-vdW. That rate is an upper bound, and the pressure can be several powers of ten off, so any etching, onset or end of growth there is unsure. In rev-vdW-DF2 at 50 to 650 °C the cycles leave over 1.5 units of adsorbed oxide on each nm². It's crowded by its footprint, a rough rule on which the growth can depend strongly.", "r²SCAN+rVV10": 0.0, "optB88-vdW": 0.0}]}]}